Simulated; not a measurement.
{"formula": "Sr4Pt2Cu", "space_group": "R-3m", "property": "orbital make-up of the electronic states", "method": {"name": "r²SCAN, with Löwdin's projections of the states", "program": "our DFT code", "known_error": "In our tests on 61 crystals, our DFT code and VASP agreed within 0.05 eV on a centre and 1 point on a share nine times in ten, but another choice of orbitals often changes a share by 10 to 60% of itself, and typically moves a centre by 0.1 eV, or by 0.3 for an early metal's d and 0.7 for a metal's p."}, "notes": ["Our DFT code projects the states on free atoms' orbitals, made orthogonal by Löwdin's method, and our own script averages over energy, so counts and shares are approximate.", "A shell's centre is the mean energy of the middle 80% of its filled states, over all its element's atoms, and its marks are the means around their 10% and 90% points. Its count includes its share of the bonds, so a formally empty shell has one too.", "Energies are from the Fermi level, and states are counted down to −12 eV. A shell may have gaps between its marks, so its centre is a mean and needn't be a level. Weight in a distant band can pull a mark far out, and the centre too.", "Densities of states are of both spins, and are converged to about 5%, except beside narrow peaks and in dips. Those at the Fermi level are averaged over about 0.1 eV, so beside a steep edge they take in its tail.", "The rest of the states lies in shells that aren't named, such as most elements' outer s, or in no orbital, as between the atoms. Most metals' empty p shells aren't projected on, so their neighbours' counts and shares take in part of that weight.", "The empty d shell of Sr is projected on for the shares, and not for the counts.", "The d shell of Sr is wide enough to take in part of the neighbours' states, so its weight at the Fermi level can be too high.", "These states are calculated without spin–orbit coupling, which would split Pt 5d."], "values": {"filled_shells": {"Pt 5d": {"electrons_per_atom": 9.6, "centre_eV": -2.9, "lower_mark_eV": -3.3, "upper_mark_eV": -2.5}, "Cu 3d": {"electrons_per_atom": 9.9, "centre_eV": -2.83, "lower_mark_eV": -3.3, "upper_mark_eV": -2.5}}, "states_at_the_fermi_level_per_eV_per_atom": 0.61, "mean_states_per_eV_per_atom_in_ranges_from_the_fermi_level": {"−1.5 to 0 eV": 0.28, "−0.3 to 0 eV": 0.43, "0 to 0.3 eV": 0.68, "0 to 1.5 eV": 0.68}, "shares_at_the_fermi_level_percent": {"Sr 4d": 63, "Pt 5d": 6, "the rest": 30}, "states_at_the_fermi_level_per_eV_per_atom_of_its_element": {"Sr 4d": 0.67, "Pt 5d": 0.13, "Cu 3d": 0.019}}, "structure": {"cell": {"a": 5.199, "c": 25.532}, "sites": [["Sr", "6c", 0, 0, 0.1253], ["Sr", "6c", 0, 0, 0.3755], ["Pt", "6c", 0, 0, 0.2506], ["Cu", "3a", 0, 0, 0]], "relaxed_in": "r²SCAN", "starting_structure": "a guess, made by putting other elements into a known structure and scaling its cell"}, "ground_state": {"method": "r²SCAN", "program": "our DFT code", "energy_above_hull_meV_per_atom": 92, "magnetic_order": "none"}, "notes_on_the_results": {"notes": ["Within 1.5 eV of the Fermi level the density of states, per eV and atom and averaged over about 0.1 eV, is highest (0.87) at +1.20 eV. It stays above half of that from −0.13 to +1.48 eV. Within 1.5 eV of the Fermi level it is lowest (0.056) at the lower end of that range."]}, "run_times": {"this_property": ["Our DFT code, r²SCAN single point with density of states, 2 runs (7 atoms, 8×8×8 k-mesh, 15×15×15 k-mesh for the density of states): 24 to 27 s each on 16 vCPUs (AMD EPYC).", "Of these, the runs added for the analysis of the shells (methods run: r²SCAN) used 7.2 vCPU-minutes.", "Of these, the runs added for the analysis of the Fermi level (methods run: r²SCAN) used 6.4 vCPU-minutes.", "A calculation may also rest on runs that weren't added for it."]}}